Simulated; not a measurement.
{"series": "Diffusion of Se along interfaces of Ir (fcc)", "what_changes": "the liner or cap", "about": "These values are gathered from the members' own records, and the series may have further members that aren't given here. A pair of members is compared in the methods that have both. The methods disagree on it if two put it in opposite orders, each by more than any stated margin, and it's otherwise too close to tell if one is within that margin. Signs are counted likewise. A percentage is null where the mean size is within the margin. Agreement between methods doesn't show that they're right.", "quantities": [{"quantity": "activation energy in the easiest direction, in eV", "methods_and_checks": ["r²SCAN forms and saddles in the DFT code, from a learned potential's search, with the other methods as single points on those structures, scaled to their own lattices. They're at 0 K, with one defect in a small periodic cell. Each activation energy counts from the lowest state in its own cell, so an interface that binds the mover can have a higher one than the crystal and still carry more. H, B, C, N and O were made to travel only as interstitials. Guests weren't tried inside the liner or cap. This sort missed its lab check, of activation energies along wires' interfaces. Differences between liners or caps were off by 0.39 eV, or 128% of their measured size. Real liners and caps are often amorphous, and ours are crystals."], "members": [{"member": "coincidence interface of Ir(111) with O-terminated α-quartz SiO2(0001)", "note": "For Se as an interstitial, or on a site beside an interstitial Ir atom, at the interface: in this narrow cell it can travel through its periodic image, by a closed row of displaced atoms or by leaving a part of itself behind, which is no lone defect's route. Such forms, and the hops whose proposed paths do so, were set aside. ", "r²SCAN": 2.26, "PBEsol": 2.08, "RPBE": 2.31}, {"member": "coincidence interface of Ir(111) with Ti-terminated TiN(111)", "r²SCAN": 3.35, "PBEsol": 3.36, "RPBE": 3.03}], "agreement": {"margin": 0.05, "all methods": {"on_each_member's_sign": {"agree": 2, "disagree": 0}, "on_each_pair's_order": {"agree": 1, "disagree": 0}}, "PBEsol against r²SCAN": {"on_each_member's_sign": {"agree": 2, "disagree": 0}, "on_each_pair's_order": {"agree": 1, "disagree": 0}, "mean_difference": -0.085, "mean_absolute_difference_as_percent_of_the_mean_size": 3.4, "mean_absolute_difference_in_changes_between_members_as_percent_of_their_mean_size": 17.4}, "RPBE against r²SCAN": {"on_each_member's_sign": {"agree": 2, "disagree": 0}, "on_each_pair's_order": {"agree": 1, "disagree": 0}, "mean_difference": -0.135, "mean_absolute_difference_as_percent_of_the_mean_size": 6.6, "mean_absolute_difference_in_changes_between_members_as_percent_of_their_mean_size": 33.9}}}, {"quantity": "segregation energy of the lowest state, in eV (negative where it's bound)", "methods_and_checks": ["r²SCAN forms and saddles in the DFT code, from a learned potential's search, with the other methods as single points on those structures, scaled to their own lattices. They're at 0 K, with one defect in a small periodic cell. Each activation energy counts from the lowest state in its own cell, so an interface that binds the mover can have a higher one than the crystal and still carry more. H, B, C, N and O were made to travel only as interstitials. Guests weren't tried inside the liner or cap. This sort missed its lab check, of activation energies along wires' interfaces. Differences between liners or caps were off by 0.39 eV, or 128% of their measured size. Real liners and caps are often amorphous, and ours are crystals."], "members": [{"member": "coincidence interface of Ir(111) with O-terminated α-quartz SiO2(0001)", "note": "For Se as an interstitial, or on a site beside an interstitial Ir atom, at the interface: in this narrow cell it can travel through its periodic image, by a closed row of displaced atoms or by leaving a part of itself behind, which is no lone defect's route. Such forms, and the hops whose proposed paths do so, were set aside. ", "r²SCAN": -3.36, "PBEsol": -3.13, "RPBE": -3.05}, {"member": "coincidence interface of Ir(111) with Ti-terminated TiN(111)", "r²SCAN": -1.01, "PBEsol": -0.74, "RPBE": -0.73}], "agreement": {"margin": 0.05, "all methods": {"on_each_member's_sign": {"agree": 2, "disagree": 0}, "on_each_pair's_order": {"agree": 1, "disagree": 0}}, "PBEsol against r²SCAN": {"on_each_member's_sign": {"agree": 2, "disagree": 0}, "on_each_pair's_order": {"agree": 1, "disagree": 0}, "mean_difference": 0.25, "mean_absolute_difference_as_percent_of_the_mean_size": 11.4, "mean_absolute_difference_in_changes_between_members_as_percent_of_their_mean_size": 1.7}, "RPBE against r²SCAN": {"on_each_member's_sign": {"agree": 2, "disagree": 0}, "on_each_pair's_order": {"agree": 1, "disagree": 0}, "mean_difference": 0.295, "mean_absolute_difference_as_percent_of_the_mean_size": 13.5, "mean_absolute_difference_in_changes_between_members_as_percent_of_their_mean_size": 1.3}}}, {"quantity": "activation energy in the easiest direction less the perfect crystal's, in eV", "methods_and_checks": ["r²SCAN forms and saddles in the DFT code, from a learned potential's search, with the other methods as single points on those structures, scaled to their own lattices. They're at 0 K, with one defect in a small periodic cell. Each activation energy counts from the lowest state in its own cell, so an interface that binds the mover can have a higher one than the crystal and still carry more. H, B, C, N and O were made to travel only as interstitials. Guests weren't tried inside the liner or cap. This sort missed its lab check, of activation energies along wires' interfaces. Differences between liners or caps were off by 0.39 eV, or 128% of their measured size. Real liners and caps are often amorphous, and ours are crystals."], "members": [{"member": "coincidence interface of Ir(111) with O-terminated α-quartz SiO2(0001)", "note": "For Se as an interstitial, or on a site beside an interstitial Ir atom, at the interface: in this narrow cell it can travel through its periodic image, by a closed row of displaced atoms or by leaving a part of itself behind, which is no lone defect's route. Such forms, and the hops whose proposed paths do so, were set aside. ", "r²SCAN": -0.87, "PBEsol": -1.5, "RPBE": -0.76}, {"member": "coincidence interface of Ir(111) with Ti-terminated TiN(111)", "r²SCAN": 0.22, "PBEsol": -0.23, "RPBE": -0.04}], "agreement": {"margin": 0.05, "all methods": {"on_each_member's_sign": {"agree": 1, "disagree": 1}, "on_each_pair's_order": {"agree": 1, "disagree": 0}}, "PBEsol against r²SCAN": {"on_each_member's_sign": {"agree": 1, "disagree": 1}, "on_each_pair's_order": {"agree": 1, "disagree": 0}, "mean_difference": -0.54, "mean_absolute_difference_as_percent_of_the_mean_size": 99.1, "mean_absolute_difference_in_changes_between_members_as_percent_of_their_mean_size": 16.5}, "RPBE against r²SCAN": {"on_each_member's_sign": {"agree": 1, "disagree": 0, "too_close_to_tell": 1}, "on_each_pair's_order": {"agree": 1, "disagree": 0}, "mean_difference": -0.075, "mean_absolute_difference_as_percent_of_the_mean_size": 33.9, "mean_absolute_difference_in_changes_between_members_as_percent_of_their_mean_size": 33.9}}}, {"quantity": "activation energy of that mover's dilute flux in the easiest direction less the perfect crystal's, in eV (with the segregation energy counted)", "methods_and_checks": ["r²SCAN forms and saddles in the DFT code, from a learned potential's search, with the other methods as single points on those structures, scaled to their own lattices. They're at 0 K, with one defect in a small periodic cell. Each activation energy counts from the lowest state in its own cell, so an interface that binds the mover can have a higher one than the crystal and still carry more. H, B, C, N and O were made to travel only as interstitials. Guests weren't tried inside the liner or cap. This sort missed its lab check, of activation energies along wires' interfaces. Differences between liners or caps were off by 0.39 eV, or 128% of their measured size. Real liners and caps are often amorphous, and ours are crystals."], "members": [{"member": "coincidence interface of Ir(111) with O-terminated α-quartz SiO2(0001)", "note": "For Se as an interstitial, or on a site beside an interstitial Ir atom, at the interface: in this narrow cell it can travel through its periodic image, by a closed row of displaced atoms or by leaving a part of itself behind, which is no lone defect's route. Such forms, and the hops whose proposed paths do so, were set aside. ", "r²SCAN": -4.22, "PBEsol": -4.63, "RPBE": -3.81}, {"member": "coincidence interface of Ir(111) with Ti-terminated TiN(111)", "r²SCAN": -0.78, "PBEsol": -0.96, "RPBE": -0.77}], "agreement": {"margin": 0.05, "all methods": {"on_each_member's_sign": {"agree": 2, "disagree": 0}, "on_each_pair's_order": {"agree": 1, "disagree": 0}}, "PBEsol against r²SCAN": {"on_each_member's_sign": {"agree": 2, "disagree": 0}, "on_each_pair's_order": {"agree": 1, "disagree": 0}, "mean_difference": -0.295, "mean_absolute_difference_as_percent_of_the_mean_size": 11.8, "mean_absolute_difference_in_changes_between_members_as_percent_of_their_mean_size": 6.7}, "RPBE against r²SCAN": {"on_each_member's_sign": {"agree": 2, "disagree": 0}, "on_each_pair's_order": {"agree": 1, "disagree": 0}, "mean_difference": 0.21, "mean_absolute_difference_as_percent_of_the_mean_size": 8.4, "mean_absolute_difference_in_changes_between_members_as_percent_of_their_mean_size": 11.6}}}]}